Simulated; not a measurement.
{"formula": "AcRhF7", "space_group": "P2_1", "property": "magnetic ground state among collinear orders", "method": {"name": "r²SCAN", "program": "dft", "known_error": "On insulators without a U in our tests, it told rightly whether a magnet has a net moment or is an antiferromagnet in 124 of 135, missed measured ordered moments by 0.4 μB on average, and gave an order to 9 of 22 that really have none."}, "notes": ["The moments are spins alone, and a site's is that within a sphere whose radius is about 0.4 of its atom's shortest bond. That holds only a third to three quarters of a 4d or 5d ion's spin.", "A label such as F1 counts that element's sites, in the structure's order.", "The values with spin–orbit coupling rest on a further run, with no atom moved and the spins started along c. All the others leave it out.", "The magnetic orders were compared without spin–orbit coupling, which is strong on Rh, and can change which is lowest."], "caution": "Some of these results are doubtful; see the notes after them.", "structure": {"cell": {"a": 6.766, "b": 5.133, "c": 8.435, "beta": 102.51}, "sites": [["Rh", "2a", 0.1985, 0, 0.2843], ["Ac", "2a", 0.3319, 1.008, 0.8187], ["F", "2a", -0.0215, 0.2135, 0.721], ["F", "2a", 0.0338, 0.7118, 0.732], ["F", "2a", 0.1584, -0.0114, 0.0484], ["F", "2a", 0.2378, 1.0094, 0.5196], ["F", "2a", 0.3736, 0.2879, 0.2852], ["F", "2a", 0.398, 0.5055, 0.9297], ["F", "2a", 0.428, 0.7836, 0.3064]], "relaxed_in": "r²SCAN", "starting_structure": "a guess, made by putting other elements into another crystal's structure, and relaxing or resizing it with learned potentials"}, "values": {"magnetic_order": "antiferromagnetic", "kind_of_order_is_decided_in_this_method": true, "net_moment_μB_per_formula_unit": 0.0, "site_moments_μB": {"Rh": [0.57, -0.57], "F1": [0.06, -0.06], "F2": [0.06, -0.06], "F5": [0.06, -0.06], "F7": [0.06, -0.06]}, "with_spin_orbit": {"sizes_of_spin_moments_μB": {"Rh": 0.56}}, "without_it_on_the_same_k_points": {"sizes_of_spin_moments_μB": {"Rh": 0.57}}, "list_of_orders": [{"order": "the ground state's order (spins opposed in all of the Rh–Rh pairs at 5.13 Å, half at 5.48 Å, half at 5.59 Å and none at 6.77 Å)", "energy_meV_per_magnetic_atom": -3.4}, {"order": "spins opposed in all of the Rh–Rh pairs at 5.13 Å, half at 5.48 Å, half at 5.59 Å and all at 6.77 Å", "energy_meV_per_magnetic_atom": -3.4}, {"order": "parallel spins", "energy_meV_per_magnetic_atom": 0}, {"order": "spins opposed in none of the Rh–Rh pairs at 5.13 Å, none at 5.48 Å, half at 5.59 Å and none at 6.77 Å", "energy_meV_per_magnetic_atom": 0.0}]}, "ground_state": {"method": "r²SCAN", "program": "dft", "energy_above_hull_meV_per_atom": 0}, "notes_on_the_results": {"notes": ["By their coarse meshes of k-points, the list's energies can be several meV off.", "The crystal's relaxation moved far from the starting structure.", "Spins are opposed in all of the Rh–Rh pairs at 5.13 Å and in half at 5.48 Å. The spins form (010) layers 2.6 Å apart, two up and two down.", "This is the lowest state found from 11 collinear starts. The list's distances and energies, per Rh, are from rougher runs with fewer k-points, on the structure relaxed from parallel spins. With the full k-points, and relaxed only where that promised a gain, this state lies 3.4 meV per Rh below parallel spins. Relaxing this order promised next to no gain, so its structure is the one to which the parallel start relaxed. The list leaves out further states, from 0.0 up.", "Without a U, the gap in r²SCAN of a compound with moments on an open d shell can be several times too narrow."]}}